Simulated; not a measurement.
{"formula": "Ta6O13", "space_group": "C2/m", "property": "orbital make-up of the electronic states", "method": {"name": "r²SCAN, with Löwdin's projections of the states", "program": "our DFT code", "known_error": "In our tests on 61 crystals, our DFT code and VASP agreed within 0.05 eV on a centre and 1 point on a share nine times in ten, but another choice of orbitals often changes a share by 10 to 60% of itself, and typically moves a centre by 0.1 eV, or by 0.3 for an early metal's d and 0.7 for a metal's p."}, "notes": ["Our DFT code projects the states on free atoms' orbitals, made orthogonal by Löwdin's method, and our own script averages over energy, so counts and shares are approximate.", "A shell's centre is the mean energy of the middle 80% of its filled states, over all its element's atoms, and its marks are the means around their 10% and 90% points. Its count includes its share of the bonds, so a formally empty shell has one too.", "What a shell has below the lowest energy that is counted, as in the 2s bands of N, O and F, is left out, so its count can be short.", "Energies are from the Fermi level, and states are counted down to −12 eV. A shell may have gaps between its marks, so its centre is a mean and needn't be a level. Weight in a distant band can pull a mark far out, and the centre too.", "Densities of states are of both spins, and are converged to about 5%, except beside narrow peaks and in dips. Those at the Fermi level are averaged over about 0.1 eV, so beside a steep edge they take in its tail.", "The rest of the states lies in shells that aren't named, such as most elements' outer s, or in no orbital, as between the atoms. Most metals' empty p shells aren't projected on, so their neighbours' counts and shares take in part of that weight.", "These states are calculated without spin–orbit coupling, which would split Ta 5d."], "structure": {"cell": {"a": 12.202, "b": 4.027, "c": 10.54, "beta": 99.92}, "sites": [["Ta", "4i", 0.0951, 0, 0.6262], ["Ta", "4i", 0.1526, 0, 0.9933], ["Ta", "4i", 0.2263, 0, 0.3638], ["O", "2a", 0, 0, 0], ["O", "4i", 0.0725, 0, 0.4204], ["O", "4i", 0.1251, 0, 0.8065], ["O", "4i", 0.1829, 0, 0.1919], ["O", "4i", 0.2632, 0, 0.5896], ["O", "4i", 0.3275, 0, 0.0012], ["O", "4i", 0.401, 0, 0.3804]], "relaxed_in": "r²SCAN", "starting_structure": "a guess, made by putting other elements into another crystal's structure, and relaxing or resizing it with learned potentials"}, "values": {"filled_shells": {"Ta 5d": {"electrons_per_atom": 2.6, "centre_eV": -6.45, "lower_mark_eV": -9.1, "upper_mark_eV": -0.6}, "O 2p": {"electrons_per_atom": 4.9, "centre_eV": -6.53, "lower_mark_eV": -8.9, "upper_mark_eV": -4.7}}, "states_at_the_fermi_level_per_eV_per_atom": 0.31, "mean_states_per_eV_per_atom_in_ranges_from_the_fermi_level": {"−1.5 to 0 eV": 0.12, "−0.3 to 0 eV": 0.23, "0 to 0.3 eV": 0.35, "0 to 1.5 eV": 0.44}, "shares_at_the_fermi_level_percent": {"Ta 5d": 84, "O 2p": 13, "the rest": 3}, "states_at_the_fermi_level_per_eV_per_atom_of_its_element": {"Ta 5d": 0.83, "O 2p": 0.059}}, "ground_state": {"method": "r²SCAN", "program": "our DFT code", "energy_above_hull_meV_per_atom": 99, "magnetic_order": "none"}, "notes_on_the_results": {"notes": ["Within 1.5 eV of the Fermi level the density of states, per eV and atom and averaged over about 0.1 eV, is highest (0.68) at +1.25 eV. Within 1.5 eV of the Fermi level it is lowest (0.064) at the lower end of that range."]}, "run_times": {"this_property": ["Our DFT code, r²SCAN single point with density of states (19 atoms, 324 k-points, 2,023-point k-mesh for the density of states): 75 s on 16 vCPUs (AMD EPYC)."]}}